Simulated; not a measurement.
{"series": "Wet etching by water, helped by HF, with 3 further water molecules: Si–Cl, with OH or Cl on the centre", "what_changes": "the number of Cl groups on the centre", "about": "These values are gathered from the members' own records, and the series may have further members that aren't given here. A pair of members is compared in the methods that have both. The methods disagree on it if two put it in opposite orders, each by more than any stated margin, and it's otherwise too close to tell if one is within that margin. Signs are counted likewise. A percentage is null where the mean size is within the margin. Agreement between methods doesn't show that they're right.", "quantities": [{"quantity": "the free-energy barrier at 25 °C, in kJ/mol, as the largest rise from the separate reactants, their complex or an intermediate", "methods_and_checks": ["Each cluster is a free molecule, whose name gives the bond that breaks after a dash, or as atoms 1 and 2 of its SMILES, and one step's rate isn't a film's etch rate. The functionals' values are def2-TZVPD single points by PySCF 2.15.1, in SMD water unless another continuum is named, on B3LYP-D4's structures, which a learned potential proposed, and with B3LYP-D4's vibrations. Any CCSD(T) is Psi4 1.11's DLPNO, with MP2's correction to the basis limit and ωB97M-V's solvation. The separate reactants are the cluster alone, and the etchant with its waters, each at 1 mol/L but for water, which is pure. Every method's barrier is along the path whose top is the lowest found by ωB97M-V, though it may start from a minimum beside that path, and every method's highest free energy is on that same path, which needn't be the lowest by the other methods. These calculations missed their check against measurements. ωB97M-V's barriers are 13 kJ/mol (17%) off on average for molecules in water, and order 49 of 53 clearly different pairs rightly, but its differences are about as far off as the measured ones are large. Against films' etch rates it's 27 kJ/mol (30%) off for Si, Ge and their compounds, and 44 (54%) too low for metals' oxides. It orders only 24 of 35 clear pairs of films rightly, and wrongly makes nitride faster than silica in dilute HF, and Ge slower than Si in H₂O₂.", "Water's own path also runs in such a bath, so a barrier above water's doesn't mean that this etchant slows the step."], "members": [{"member": "Si(OH)₃–Cl", "note": "Direct.", "ωB97M-V": 51.3, "PBE0-D3(BJ)": 53.9, "r²SCAN-D4": 47.8, "LC-ωPBE-D3(BJ)": 56.0, "CCSD(T)": 58.1, "ωB97M-V in C-PCM": 52.9}, {"member": "SiCl(OH)₂–Cl", "note": "Associative.", "ωB97M-V": 44.8, "PBE0-D3(BJ)": 50.5, "r²SCAN-D4": 46.5, "LC-ωPBE-D3(BJ)": 51.4, "CCSD(T)": 50.0, "ωB97M-V in C-PCM": 47.7}, {"member": "SiCl₂(OH)–Cl", "note": "Associative. Its record lists a doubt.", "ωB97M-V": 47.6, "PBE0-D3(BJ)": 50.9, "r²SCAN-D4": 43.7, "LC-ωPBE-D3(BJ)": 51.9, "CCSD(T)": 57.4, "ωB97M-V in C-PCM": 54.6}, {"member": "SiCl₃–Cl", "note": "Associative.", "ωB97M-V": 57.5, "PBE0-D3(BJ)": 61.9, "r²SCAN-D4": 55.9, "LC-ωPBE-D3(BJ)": 60.3, "CCSD(T)": 68.9, "ωB97M-V in C-PCM": 63.4}], "agreement": {"margin": 4.0, "all methods": {"on_each_member's_sign": {"agree": 4, "disagree": 0}, "on_each_pair's_order": {"agree": 3, "disagree": 0, "too_close_to_tell": 3}}, "PBE0-D3(BJ) against ωB97M-V": {"on_each_member's_sign": {"agree": 4, "disagree": 0}, "on_each_pair's_order": {"agree": 3, "disagree": 0, "too_close_to_tell": 3}, "mean_difference": 4.0, "mean_absolute_difference_as_percent_of_the_mean_size": 8.0, "mean_absolute_difference_in_changes_between_members_as_percent_of_their_mean_size": 24.9}, "r²SCAN-D4 against ωB97M-V": {"on_each_member's_sign": {"agree": 4, "disagree": 0}, "on_each_pair's_order": {"agree": 3, "disagree": 0, "too_close_to_tell": 3}, "mean_difference": -1.82, "mean_absolute_difference_as_percent_of_the_mean_size": 5.3, "mean_absolute_difference_in_changes_between_members_as_percent_of_their_mean_size": 44.7}, "LC-ωPBE-D3(BJ) against ωB97M-V": {"on_each_member's_sign": {"agree": 4, "disagree": 0}, "on_each_pair's_order": {"agree": 4, "disagree": 0, "too_close_to_tell": 2}, "mean_difference": 4.6, "mean_absolute_difference_as_percent_of_the_mean_size": 9.1, "mean_absolute_difference_in_changes_between_members_as_percent_of_their_mean_size": 28.2}, "CCSD(T) against ωB97M-V": {"on_each_member's_sign": {"agree": 4, "disagree": 0}, "on_each_pair's_order": {"agree": 4, "disagree": 0, "too_close_to_tell": 2}, "mean_difference": 8.3, "mean_absolute_difference_as_percent_of_the_mean_size": 16.5, "mean_absolute_difference_in_changes_between_members_as_percent_of_their_mean_size": 51.7}, "ωB97M-V in C-PCM against ωB97M-V": {"on_each_member's_sign": {"agree": 4, "disagree": 0}, "on_each_pair's_order": {"agree": 4, "disagree": 0, "too_close_to_tell": 2}, "mean_difference": 4.35, "mean_absolute_difference_as_percent_of_the_mean_size": 8.6, "mean_absolute_difference_in_changes_between_members_as_percent_of_their_mean_size": 45.9}}}, {"quantity": "the path's highest free energy above the separate reactants at 25 °C, in kJ/mol", "methods_and_checks": ["Each cluster is a free molecule, whose name gives the bond that breaks after a dash, or as atoms 1 and 2 of its SMILES, and one step's rate isn't a film's etch rate. The functionals' values are def2-TZVPD single points by PySCF 2.15.1, in SMD water unless another continuum is named, on B3LYP-D4's structures, which a learned potential proposed, and with B3LYP-D4's vibrations. Any CCSD(T) is Psi4 1.11's DLPNO, with MP2's correction to the basis limit and ωB97M-V's solvation. The separate reactants are the cluster alone, and the etchant with its waters, each at 1 mol/L but for water, which is pure. Every method's barrier is along the path whose top is the lowest found by ωB97M-V, though it may start from a minimum beside that path, and every method's highest free energy is on that same path, which needn't be the lowest by the other methods. These calculations missed their check against measurements. ωB97M-V's barriers are 13 kJ/mol (17%) off on average for molecules in water, and order 49 of 53 clearly different pairs rightly, but its differences are about as far off as the measured ones are large. Against films' etch rates it's 27 kJ/mol (30%) off for Si, Ge and their compounds, and 44 (54%) too low for metals' oxides. It orders only 24 of 35 clear pairs of films rightly, and wrongly makes nitride faster than silica in dilute HF, and Ge slower than Si in H₂O₂.", "Water's own path also runs in such a bath, so a barrier above water's doesn't mean that this etchant slows the step."], "members": [{"member": "Si(OH)₃–Cl", "ωB97M-V": 51.3, "PBE0-D3(BJ)": 53.9, "r²SCAN-D4": 47.8, "LC-ωPBE-D3(BJ)": 56.0, "CCSD(T)": 58.1, "ωB97M-V in C-PCM": 52.9}, {"member": "SiCl(OH)₂–Cl", "ωB97M-V": 44.8, "PBE0-D3(BJ)": 50.5, "r²SCAN-D4": 46.5, "LC-ωPBE-D3(BJ)": 51.4, "CCSD(T)": 50.0, "ωB97M-V in C-PCM": 47.7}, {"member": "SiCl₂(OH)–Cl", "ωB97M-V": 47.6, "PBE0-D3(BJ)": 50.9, "r²SCAN-D4": 43.7, "LC-ωPBE-D3(BJ)": 51.9, "CCSD(T)": 57.4, "ωB97M-V in C-PCM": 54.6}, {"member": "SiCl₃–Cl", "ωB97M-V": 54.2, "PBE0-D3(BJ)": 61.9, "r²SCAN-D4": 51.5, "LC-ωPBE-D3(BJ)": 60.3, "CCSD(T)": 68.9, "ωB97M-V in C-PCM": 63.4}], "agreement": {"margin": 4.0, "all methods": {"on_each_member's_sign": {"agree": 4, "disagree": 0}, "on_each_pair's_order": {"agree": 2, "disagree": 0, "too_close_to_tell": 4}}, "PBE0-D3(BJ) against ωB97M-V": {"on_each_member's_sign": {"agree": 4, "disagree": 0}, "on_each_pair's_order": {"agree": 2, "disagree": 0, "too_close_to_tell": 4}, "mean_difference": 4.82, "mean_absolute_difference_as_percent_of_the_mean_size": 9.8, "mean_absolute_difference_in_changes_between_members_as_percent_of_their_mean_size": 55.5}, "r²SCAN-D4 against ωB97M-V": {"on_each_member's_sign": {"agree": 4, "disagree": 0}, "on_each_pair's_order": {"agree": 2, "disagree": 0, "too_close_to_tell": 4}, "mean_difference": -2.1, "mean_absolute_difference_as_percent_of_the_mean_size": 6.0, "mean_absolute_difference_in_changes_between_members_as_percent_of_their_mean_size": 55.2}, "LC-ωPBE-D3(BJ) against ωB97M-V": {"on_each_member's_sign": {"agree": 4, "disagree": 0}, "on_each_pair's_order": {"agree": 3, "disagree": 0, "too_close_to_tell": 3}, "mean_difference": 5.42, "mean_absolute_difference_as_percent_of_the_mean_size": 11.0, "mean_absolute_difference_in_changes_between_members_as_percent_of_their_mean_size": 26.0}, "CCSD(T) against ωB97M-V": {"on_each_member's_sign": {"agree": 4, "disagree": 0}, "on_each_pair's_order": {"agree": 3, "disagree": 0, "too_close_to_tell": 3}, "mean_difference": 9.13, "mean_absolute_difference_as_percent_of_the_mean_size": 18.4, "mean_absolute_difference_in_changes_between_members_as_percent_of_their_mean_size": 98.7}, "ωB97M-V in C-PCM against ωB97M-V": {"on_each_member's_sign": {"agree": 4, "disagree": 0}, "on_each_pair's_order": {"agree": 3, "disagree": 0, "too_close_to_tell": 3}, "mean_difference": 5.18, "mean_absolute_difference_as_percent_of_the_mean_size": 10.5, "mean_absolute_difference_in_changes_between_members_as_percent_of_their_mean_size": 84.3}}}]}